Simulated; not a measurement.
{"formula": "BaPt2GaSn", "space_group": "P4/nmm", "property": "plasma frequency and Fermi velocity", "method": {"name": "r²SCAN", "program": "The DFT code and BoltzTraP2 26.3.1", "known_error": "In our tests on 28 metals, its plasma frequencies missed the measured ones by 13% in the median and were mostly too high, most of all in the magnets Fe and FeSn, at 1.7 and 2.6 times the measured."}, "notes": ["BoltzTraP2 interpolated the bands from 228 irreducible k-points. The sums over the Fermi surface are at 300 K, without spin–orbit coupling. The plasma frequency is Drude's, unscreened. All electrons are taken to have one mean free path λ, which isn't calculated. Correlations that make electrons heavier are left out."], "structure": {"origin_choice": 2, "cell": {"a": 4.675, "c": 10.451}, "sites": [["Ba", "2c", 0.25, 0.25, 0.2562], ["Pt", "2a", 0.75, 0.25, 0], ["Pt", "2c", 0.25, 0.25, 0.6077], ["Ga", "2b", 0.75, 0.25, 0.5], ["Sn", "2c", 0.25, 0.25, 0.8729]], "relaxed_in": "r²SCAN", "starting_structure": "a guess, made by putting other elements into a known structure and scaling its cell"}, "values": {"plasma_frequency_eV": 3.75, "rms_fermi_velocity_1e5_m_per_s": 4.32, "resistivity_times_mean_free_path_1e-16_ohm_m2": 16.3, "lowest_plasma_frequency_eV": 2.62, "highest_plasma_frequency_eV": 4.21, "resistivity_times_mean_free_path_along_best_axis_1e-16_ohm_m2": 13.0, "resistivity_times_mean_free_path_along_worst_axis_1e-16_ohm_m2": 34.1}, "ground_state": {"method": "r²SCAN", "program": "dft", "energy_above_hull_meV_per_atom": 55, "magnetic_order": "none"}, "notes_on_the_results": {"notes": ["The plasma frequency is 4.21 eV in the ab plane and 2.62 along c, with a root mean square of 3.75. On their own k-mesh, these sums have 0.66 states per eV and atom at the Fermi level.", "The resistivity times λ is 13.0 × 10⁻¹⁶ Ω m² in the ab plane and 34.1 along c, with a harmonic mean of 16.3."]}, "run_times": {"this_property": ["r²SCAN single point with band energies (10 atoms, 196 k-points, bands at 40 k-points): 21 s on 4 vCPUs (AMD EPYC).", "r²SCAN single point with band energies, 4 runs (10 atoms, 196 k-points): from 11 s (bands at 228 k-points) to 17 s (bands at 320 k-points) on 16 vCPUs, summing to 59 s.", "BoltzTraP2, band interpolation and Boltzmann transport, 3 runs (10 atoms, 8 bands): from 4 s (40 irreducible k-points) to 5 s (228 irreducible k-points) on 4 vCPUs (Intel Xeon), summing to 14 s.", "Together these used 18 vCPU-minutes."]}}